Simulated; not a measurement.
{"formula": "Fr3P", "space_group": "P6_3/mmc", "property": "Bader charges", "method": {"name": "r²SCAN+rVV10, with Bader's analysis of the density", "program": "our DFT code", "known_error": "In our tests on over 100 crystals, our DFT code's and VASP's mean charges of an element differed by 0.01 e in the median, and by about 0.3 e at most, in perchlorates, where our DFT code's match a calculation with all the electrons."}, "notes": ["A Bader charge is not an oxidation state: in a salt it's usually smaller, and in an alloy it also counts how the atoms share the space.", "Our own script averages the atoms' charges, and gives any maximum of the density on a bond between two like atoms of a non-metal or metalloid to those atoms.", "Electrons between the atoms, as in an electride, count as an atom's unless the density has a maximum there.", "The values leave out spin–orbit coupling.", "The remaining notes are on the crystal's structure and ground state.", "Nearly all the compounds of Fr from which the hull is built are copies of like elements' compounds, so a missing competing phase is likelier than usual."], "caution": "The crystal's structure or ground state is in some doubt; see the notes after the results.", "structure": {"cell": {"a": 6.282, "c": 11.236}, "sites": [["Fr", "2b", 0, 0, 0.25], ["Fr", "4f", "1/3", "2/3", 0.5786], ["P", "2c", "1/3", "2/3", 0.25]], "relaxed_in": "r²SCAN+rVV10", "starting_structure": "a guess, made by putting other elements into another crystal's structure, with its cell estimated from like compounds, by learned potentials and a fit to DFT's volumes"}, "values": {"mean_charges_e": {"Fr": 0.6, "P": -1.81}, "mean_basin_volumes_Å3": {"Fr": 47.1, "P": 50.6}}, "ground_state": {"method": "r²SCAN+rVV10", "program": "our DFT code", "energy_above_hull_meV_per_atom": 26, "magnetic_order": "none"}, "notes_on_the_results": {"notes": ["The remaining notes are on the crystal's structure and ground state.", "Another structure of this formula, one built by analogy with a form of Cs₃As, in space group P6_3cm, lies 19 meV per atom below the crystal.", "The ground state's bands, in r²SCAN+rVV10, touch or overlap only slightly, and that functional can close a real gap.", "Spin–orbit coupling takes the ground state's density of states at the Fermi level from 0.15 to 0.00 per eV per atom."]}, "run_times": {"this_property": ["Our DFT code, r²SCAN+rVV10 single point with Bader charges (8 atoms, 320 k-points): 56 s on 4 vCPUs (Intel Xeon)."]}}